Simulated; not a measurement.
{"title": "Diffusion of Mg through Ti₂AlN, as an interstitial", "series": ["Guests in Ti₂AlN, between the sites", "Mg in conducting nitrides, between the sites"], "method": "Plane-wave PAW DFT in our DFT code, in a neutral periodic cell of the ideal crystal, of fixed size, at 0 K, with no zero-point energy or spin–orbit coupling. The learned potential PET-OMat-S 1.0 proposed starting structures, and gives none of the values. r²SCAN relaxed them with quicker settings: a 2×2×2 k-mesh, a smearing of 0.2 eV, coarser grids, larger cores for a host's late metals, and plane waves that fade out around 390 eV. r²SCAN's energies are single points at those structures, on a 6×6×5 mesh (interpolated from a coarser one) with that cutoff at 510 eV and a search for lower electronic and magnetic states, and are extrapolated from a smearing of 0.1 eV to none. PBEsol, RPBE and optB86b-vdW gave single points on the coarse mesh, with spin only where r²SCAN has moments and with those structures stretched to each one's own lattice, and take r²SCAN's correction for the mesh.", "search": "The potential found 20 forms and tried 76 paths between them. r²SCAN then made 23 relaxations, screened the saddles that could matter by single points, and made 30 climbing-image elastic bands, from bent starts. No saddle's vibrations were calculated. The search lets the guest push out a host atom that stays near, but adds no other defect to the ideal crystal. This is diffusion through the perfect lattice, while in a real film grain boundaries are often much faster.", "definitions": "The migration barrier is the highest saddle of the lowest path found on which the guest can travel without end, over the defect's lowest form. The highest saddle over the guest's own element is the solution energy plus the barrier. The guest comes from hexagonal close-packed Mg. A relaxation volume is by how much the defect would swell the crystal at a fixed shape (which the bulk modulus also assumes), and directions are on the conventional cell's three axes.", "known_errors": "Interstitials' barriers in compounds haven't been checked against measurements. In tests, a final mesh 1.6 times as dense moved 9 barriers by 0.01 eV on average (0.4% of their size, and 0.03 eV at most), and 21 vacancies' formation energies by 0.03 eV on average (1.4% of their size, and 0.13 eV at most). Cells of twice the size moved 14 barriers by 0.09 eV on average (3.0% of their size, and 0.39 eV at most), and 12 vacancies' formation energies by 0.07 eV on average (2.3% of their size, and 0.29 eV at most). VASP in our DFT code's place moved 7 barriers by 0.01 eV on average (0.3% of their size, and 0.02 eV at most), and 4 vacancies' formation energies by 0.01 eV on average (0.3% of their size, and 0.02 eV at most). The search can miss a lower path or form. Of 53 routes that a test searched again, twice as hard and with other potentials, 4 ended with a saddle or a resting form over 0.1 eV lower, and 2 with one that much higher, by up to 23% of the barrier. ", "doubts": ["Some of these results are doubtful; see the notes after them."], "host": {"name": "Ti₂AlN", "structure": "layered MAX phase", "space_group": "P6_3/mmc (194)", "r²SCAN lattice constants, Å": [2.977, 2.977, 13.621], "r²SCAN bulk modulus, GPa": 167, "supercell": "128 sites, at least 11.91 Å from their images", "formation energy, eV per atom": {"r²SCAN": -1.3, "PBEsol": -1.29, "RPBE": -1.07, "optB86b-vdW": -1.28}, "r²SCAN mean Bader charges, e": {"Ti": 1.36, "Al": -0.84, "N": -1.88}}, "values": {"migration barrier, eV": {"r²SCAN": 0.4, "PBEsol": 0.32, "RPBE": 0.36, "optB86b-vdW": 0.31}, "solution energy, eV": {"r²SCAN": 3.25, "PBEsol": 3.33, "RPBE": 3.16, "optB86b-vdW": 3.21}, "highest saddle over the guest's own element, eV": {"r²SCAN": 3.65, "PBEsol": 3.65, "RPBE": 3.52, "optB86b-vdW": 3.52}, "directions": "That barrier is for travel within the (0 0 1) plane or any equivalent.", "migration barrier in all three dimensions (an upper bound), eV": {"r²SCAN": 7.3, "PBEsol": 7.44, "RPBE": 7.1, "optB86b-vdW": 7.15}, "agreement": "r²SCAN, PBEsol, RPBE and optB86b-vdW put the migration barrier from 0.31 to 0.40 eV, a spread of 23% of r²SCAN's value."}, "rates": {"about": "Each is log₁₀ of a rate in s⁻¹, as ν exp(−E/kT) with that functional's energy. ν is 2 THz, the frequency in a sine-shaped well of the limiting hop's r²SCAN height, length and mass. That leaves out the entropy and the number of equivalent hops, which can add two or more decades, and an error of 0.1 eV is 0.75 decades at 400 °C.", "one interstitial's passages over the highest saddle": {"100 °C": {"r²SCAN": 6.9, "PBEsol": 8.0, "RPBE": 7.4, "optB86b-vdW": 8.1}, "400 °C": {"r²SCAN": 9.3, "PBEsol": 9.9, "RPBE": 9.6, "optB86b-vdW": 10.0}, "800 °C": {"r²SCAN": 10.4, "PBEsol": 10.8, "RPBE": 10.6, "optB86b-vdW": 10.8}}}, "the lowest form, in r²SCAN": {"form": "The guest is on a site of Al, 0.01 Å from its centre. An atom of Al (3.4 Å from the guest) lies off the sites, 2.3 Å from an atom of Al.", "guest's nearest atoms' distances, Å": {"Ti": [2.83, 2.83, 2.86, 2.86, 2.86, 2.86], "Al": [2.96, 2.97, 3.02, 3.04, 3.09, 3.14, 3.39]}, "guest's moment, μB": 0.0, "relaxation volume, Å³": 16.9, "atoms around the guest (x y z from it, Å)": "Ti 1.51 0.88 -2.23; Ti 1.51 0.88 2.23; Ti 0.01 -1.73 -2.28; Ti 0.01 -1.73 2.28; Ti -1.50 0.88 -2.27; Ti -1.50 0.88 2.28; Al -1.48 -2.57 0.00; Al -2.97 0.01 0.00; Al 1.44 -2.65 0.00; Al -1.61 2.59 0.00; Al 0.99 2.93 0.00; Al 3.09 -0.60 0.00; Al 2.94 1.70 0.00"}, "the highest saddle, in r²SCAN": {"on a hop in which": "the guest moves 2.39 Å, an atom of Al moves 1.68 Å and an atom of Al moves 1.64 Å", "guest's nearest atoms' distances, Å": {"Al": [2.34, 2.36, 2.4], "Ti": [2.77, 2.77, 2.8, 2.8, 2.9, 2.9]}, "guest's moment, μB": 0.0, "relaxation volume, Å³": 16.3, "atoms around the guest (x y z from it, Å)": "Al 0.13 -2.34 0.00; Al 1.61 1.72 0.00; Al -2.24 0.85 0.00; Ti 1.34 -0.91 2.25; Ti 1.34 -0.91 -2.25; Ti -0.18 1.70 2.22; Ti -0.18 1.70 -2.22; Ti -1.64 -0.90 -2.21; Ti -1.64 -0.90 2.21; Al 2.87 -1.71 0.00; N -0.16 -0.03 3.40; N -0.16 -0.03 -3.40"}, "path": {"about": "Energies here are r²SCAN's with the quicker settings, over form A, which is the lowest with the final ones. These hops can be repeated without end, and each round advances the guest by 2.58 Å along [1 -1 0] on average.", "forms": {"A": {"energy, eV": 0.0, "form": "The guest is on a site of Al, 0.01 Å from its centre. An atom of Al (3.4 Å from the guest) lies off the sites, 2.3 Å from an atom of Al."}, "B": {"energy, eV": 0.17, "form": "The guest is on a site of Al, 0.65 Å from its centre. An atom of Al (2.3 Å from the guest) lies off the sites, 2.31 Å from an atom of Al."}}, "hops": [{"from": "B", "to": "B", "in which": "the guest moves 2.39 Å, an atom of Al moves 1.68 Å and an atom of Al moves 1.64 Å", "top, eV": 0.41}]}, "notes_on_the_results": {"doubts": ["The final run for another saddle fell 0.11 eV into another electronic or magnetic state, and the atoms weren't relaxed again."]}, "run_times": ["r²SCAN relaxation of the perfect supercell, in our DFT code (128 atoms): 70 s on 16 vCPUs (AMD EPYC).", "r²SCAN single points at the full cutoff, on the fine mesh with a search for lower electronic states, and on the coarse mesh, in our DFT code (128 atoms): 373 s on 32 vCPUs (AMD EPYC).", "single points in PBEsol, RPBE, optB86b-vdW, in our DFT code (128 atoms): 147 s on 8 vCPUs (AMD EPYC).", "relaxations of a reference crystal or molecule in each functional, in our DFT code, 10 runs (1 to 8 atoms): 6 to 39 s each on 8 vCPUs (AMD EPYC, Intel Xeon).", "a search for forms and paths with the learned potential PET-OMat-S 1.0, which only proposes structures, 2 runs (129 atoms): 1,232 to 1,284 s each on 8 vCPUs (AMD EPYC, Intel Xeon).", "a stretch of the search for the lowest path, which is many r²SCAN relaxations and elastic bands, in our DFT code (129 atoms): 1,077 s on one H100.", "r²SCAN single points at the full cutoff, on the fine mesh with a search for lower electronic states, and on the coarse mesh, in our DFT code, 6 runs (129 atoms): 37 to 70 s each on one H100.", "single points in PBEsol, RPBE, optB86b-vdW, in our DFT code (129 atoms): 58 s on one H100."]}